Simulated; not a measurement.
{"material": "Pnma SrNbO₃(010) on Fm-3m BaO(100)", "family": "metals on semiconductors and insulators", "design": {"substrate": "BaO", "film": "SrNbO3", "fit": 1}, "method": "One abrupt interface between two stoichiometric slabs in vacuum, at 0 K, with the film strained to the substrate. Indices are on the axes of each space group's standard setting. Each crystal was relaxed beforehand in r²SCAN+rVV10 in VASP. The learned potential PET-MAD ranked its faces and endings, and with D3 chose the arrangement, and but for magnetic metals and some other magnets set the film's thinning and inner displacements and each slab's far face, which DFT holds as they are. r²SCAN+rVV10 in our DFT code (PAW, 480 eV, dipole correction) relaxed up to 6 Å on each side of the interface, and the same atoms of each slab alone, for up to three pairs of endings. The values are those of the pair with the highest work of separation less the cost of its two cuts, which is the potential's less what the bare slabs gain in DFT. Band edges are those of the unstrained bulk crystals in HSE06, plus any spin–orbit shift from r²SCAN in VASP, lined up by the atoms' potentials in each slab's middle, and followed to the interface along any field there.", "check_against_measurements": {"summary": "The barriers were compared with published measurements on 249 pairs, whatever face was measured and with a pair's two barriers related by its measured gap, and were 0.45 eV off for electrons and 0.53 for holes (root mean square), with the largest misses on wide gaps. Their differences between two substrates under one metal beat predicting none, though for electrons only narrowly without the gaps of over 5 eV, but those between two metals on one substrate didn't: they were 0.44 eV off against 0.38, though 70% of those measured at 0.2 eV or more had the right sign. The works were compared with those of 62 pairs, mostly from liquid drops on ceramics or glass and then raised by 28% (the median by which the solid metals' calculated surface energies exceed their liquids' measured surface tensions), and were 0.76 J/m² too high on average, most of all on nitrides, SiC and diamond, and their differences were worse than predicting none (1.04 against 0.54 J/m²). The dipole is unchecked. Where two metals' barriers were calculated to differ by 0.65 eV or more, the measured difference was typically a third of that, so a ranking of metals is the calculation's, and may not hold in real contacts. The 25 electron barriers that were calculated at 0.6 eV or less, with 1.5 eV or more for holes, were 0.5 eV too low on average. About a fifth of the library was added after this comparison: most of its magnets, ordered alloys and semimetals, every crystal of over 24 atoms, and those with Pr, Nd or a noble gas. Eleven electron barriers with those metals, seven of them Cr's, were then 0.77 eV off, or 0.43 without Cr on BN, which was 2.2 eV too low. Three more were stopped unfinished.", "properties": {"electron barrier": {"bar": "missed, with an error in a change of substrate of 0.63 eV, against a bar of 0.40 and 1.31 for predicting no change", "least_change_taken_as_resolved": "0.65 eV"}, "hole barrier": {"bar": "missed, with an error in a change of substrate of 0.80 eV, against a bar of 0.40 and 1.71 for predicting no change", "least_change_taken_as_resolved": "0.8 eV"}}, "failed": {"a barrier's change between two metals on one substrate": "an error of 0.44 eV, against a bar of 0.40 and 0.38 for predicting no change", "work of separation": "an error in a change of 1.04 J/m², against a bar of 0.45 and 0.54 for predicting no change"}}, "known_limit": "Against measurements of liquid metals on crystals with a gap, this method's works of separation did worse than predicting no change. They are those of ideal, clean faces, and can be many times the measured ones, above all on diamond, SiC and nitrides. Our DFT code often warns that a k-mesh, which is shifted off Γ, lacks the crystal's symmetry. For 107 bulk crystals with that warning, the HSE06 gaps were within 0.1 eV of VASP's. Its effect on the slabs is untested.", "warnings": ["SrNbO₃ is taken to have no magnetic order, and so has no spin here, whether or not r²SCAN would give it a moment.", "Nothing tests how far the two crystals would react in time, or whether this interface could be grown. Other faces, endings or oxygen contents can give very different values."], "caution": "Some of these results are doubtful; see the notes after them.", "substrate": {"formula": "BaO", "space_group": "Fm-3m", "lattice_lengths_A": [5.516, 5.516, 5.516], "face": "(100)", "cells_in_the_ending": 1, "outer_planes_before_relaxing": "BaO, BaO at 2.8 Å", "on_the_relaxed_bare_face": "each element's outermost atom lies at a depth of 0.0 Å for Ba and 0.1 Å for O", "hse06_gap_eV": 3.23, "r2scan_rvv10_gap_without_spin_orbit_coupling_eV": 2.27, "spin_orbit_coupling_included": true, "bare_ionisation_energy_eV": 4.07, "bare_electron_affinity_eV": 0.85}, "film": {"formula": "SrNbO3", "space_group": "Pnma", "lattice_lengths_A": [5.676, 8.051, 5.684], "face": "(010)", "cells_in_the_ending": 1, "outer_planes_before_relaxing": "Nb₂O₄, Sr₂O₂ at 2.1 Å", "on_the_relaxed_bare_face": "each element's outermost atom lies at a depth of 0.0 Å for O, 0.1 Å for Nb and 1.9 Å for Sr", "note": "The lattice lengths are the unstrained crystal's, and the bare levels the strained film's.", "bare_work_function_eV": 1.79}, "fit": "1 cell of SrNbO₃(010) on 2 of BaO(100), with [001] along [001], in 30.4 Å² and 58 atoms; the film is strained by −2.8% and −2.9% in the plane and +2.4% along its normal", "values": {"electron_barrier_eV": -0.02, "hole_barrier_eV": 3.24, "work_of_separation_J_per_m2": 2.83, "shortest_distance_across_A": 2.08, "interface_dipole_eV": 0.95}, "standard_errors": {"electron_barrier_eV": 0.2, "hole_barrier_eV": 0.2, "interface_dipole_eV": 0.2}, "definitions": {"electron_barrier_eV": "The substrate's conduction edge less the Fermi level.", "hole_barrier_eV": "The Fermi level less the substrate's valence edge.", "work_of_separation_J_per_m2": "The energy to part the interface into two relaxed slabs, with the film still strained.", "shortest_distance_across_A": "The shortest distance between an atom of the substrate and one of the film.", "interface_dipole_eV": "How far joining raises the film's levels against the substrate's, from where a common vacuum level puts them.", "standard_errors": "Rough allowances for tied endings, a field in a slab, charge in r²SCAN's bands or a semimetal's gap on the k-mesh. They aren't statistical, and leave out the method's own error."}, "search": ["the learned potential PET-MAD, with D3's dispersion, relaxed 32 placings of 2 pairs of endings, and has a work of separation of 2.96 J/m² for this one", "BaO ends, before relaxing and in one cell of its face, in BaO, BaO at 2.8 Å", "SrNbO₃ ends, before relaxing and in one cell of its face, in Nb₂O₄, Sr₂O₂ at 2.1 Å"], "other_endings": ["in the same DFT with SrNbO₃ ending in Sr₂O₂, Nb₂O₄ at 2.0 Å, which ranks 1.40 J/m² behind: electron barrier 0.03 eV, hole barrier 3.20 eV, dipole +1.56 eV and work of separation 1.42 J/m², with a bare work function of 2.43 eV for SrNbO₃ and Sr–O nearest across (its joined cell's furthest atom, of O, moved 0.17 Å; less sure, for charge in r²SCAN's own bands)"], "bonding": "shortest distance across 2.08 Å (Nb–O, the film's atom first); contacts within 1.17 times their covalent radii and 0.7 Å of both atoms' shortest: Nb–O 6.6 per nm² at 2.08 Å, O–Ba 26.3 per nm² at 2.73–3.15 Å", "structure": {"cell_A": [[3.901, 3.901, 0.0], [-3.901, 3.901, 0.0], [0.0, 0.0, 43.2]], "symbols": "Ba O Ba O Ba O Ba O Ba O Ba O Ba O Ba O Ba O Ba O Ba O Ba O Ba O Ba O Sr Sr O O O O Nb Nb O O Sr Sr O O O O Nb Nb O O Sr Sr O O O O Nb Nb O O", "substrate_atoms": 28, "positions_from_the_learned_potential_A": [[-0.0, 3.9, 7.11], [-1.96, 5.84, 7.25], [1.95, 1.95, 9.84], [-0.01, 3.9, 9.78], [-0.0, 3.9, 12.62], [1.95, 1.95, 12.62], [-1.95, 5.85, 15.38], [-0.0, 3.9, 15.38], [0.0, 3.9, 18.14], [1.95, 1.95, 18.14], [-1.95, 5.85, 20.84], [0.0, 3.9, 20.99], [0.0, 7.79, 23.64], [1.93, 1.94, 23.69], [-0.0, 7.8, 7.11], [1.95, 5.84, 7.25], [-1.95, 1.95, 9.84], [3.89, 3.9, 9.78], [0.0, 0.0, 12.62], [1.95, 5.85, 12.62], [-1.95, 1.95, 15.38], [0.0, 0.0, 15.38], [0.0, 0.0, 18.14], [1.95, 5.85, 18.14], [-1.95, 1.95, 20.84], [-3.9, 3.9, 20.99], [0.01, 3.9, 23.64], [-1.94, 1.96, 23.69], [3.86, 3.92, 36.03], [-0.01, 3.96, 36.03], [1.89, 5.77, 36.09], [-1.86, 5.89, 36.09], [0.0, 2.37, 34.09], [-2.37, 3.9, 34.08], [-1.95, 5.85, 34.04], [-1.95, 1.95, 34.04], [0.0, 5.43, 33.95], [2.37, 3.9, 33.97], [0.03, 7.75, 31.93], [0.04, 3.86, 31.93], [-1.89, 2.01, 31.97], [1.88, 1.91, 31.97], [2.32, 3.9, 29.93], [0.01, 5.49, 29.94], [-1.94, 1.95, 29.89], [-1.95, 5.85, 29.89], [-2.31, 3.9, 29.85], [0.01, 2.32, 29.84], [3.89, 3.91, 27.82], [-0.02, 3.92, 27.81], [1.92, 5.82, 27.83], [-1.91, 5.87, 27.83], [-0.0, 2.17, 25.84], [-2.17, 3.9, 25.84], [1.95, 1.95, 25.77], [1.95, 5.85, 25.77], [-0.0, 5.63, 25.79], [2.17, 3.9, 25.8]], "relaxed_positions_A": [[-0.0, 3.9, 7.11], [-1.96, 5.84, 7.25], [1.95, 1.95, 9.84], [-0.01, 3.9, 9.78], [0.0, 3.9, 12.62], [1.95, 1.95, 12.62], [-1.95, 5.85, 15.38], [0.0, 3.9, 15.38], [0.0, 3.9, 18.14], [1.95, 1.95, 18.14], [-1.95, 5.85, 20.84], [0.0, 3.9, 20.93], [0.0, 7.8, 23.62], [1.94, 1.94, 23.68], [-0.0, 7.8, 7.11], [1.95, 5.84, 7.25], [-1.95, 1.95, 9.84], [3.89, 3.9, 9.78], [0.0, 0.0, 12.62], [1.95, 5.85, 12.62], [-1.95, 1.95, 15.38], [0.0, 0.0, 15.38], [0.0, 0.0, 18.14], [1.95, 5.85, 18.14], [-1.95, 1.95, 20.84], [-3.9, 3.9, 20.93], [0.0, 3.9, 23.62], [-1.94, 1.96, 23.68], [3.86, 3.92, 36.02], [-0.01, 3.96, 36.03], [1.89, 5.77, 36.08], [-1.87, 5.89, 36.08], [-0.0, 2.37, 34.09], [-2.37, 3.9, 34.07], [-1.95, 5.85, 34.04], [-1.95, 1.95, 34.04], [-0.0, 5.44, 33.95], [2.37, 3.9, 33.96], [0.03, 7.75, 31.93], [0.03, 3.86, 31.93], [-1.89, 2.01, 31.97], [1.88, 1.91, 31.97], [2.32, 3.9, 29.93], [0.0, 5.48, 29.94], [-1.94, 1.95, 29.89], [-1.95, 5.84, 29.89], [-2.32, 3.9, 29.86], [0.0, 2.32, 29.85], [3.89, 3.91, 27.82], [-0.01, 3.91, 27.82], [1.93, 5.82, 27.84], [-1.92, 5.87, 27.84], [0.0, 2.24, 25.82], [-2.24, 3.9, 25.82], [1.95, 1.95, 25.76], [1.95, 5.85, 25.76], [0.0, 5.56, 25.78], [2.25, 3.9, 25.79]], "largest_force_eV_per_A": 0.014}, "notes_on_the_results": {"warnings": ["The Fermi level has reached r²SCAN's own conduction band, whose carriers hold it back, so the barriers are less sure. The edges are read just behind the relaxed atoms.", "A negative barrier's size isn't reliable, since the edges were corrected after the charge had settled, and the k-mesh misses the band's extremum. It means that there is little or no barrier, and that the other is about the gap."]}, "run_times": ["structure search with the learned potential PET-MAD and D3 (58 atoms): 125 s on 16 vCPUs (Intel Xeon).", "r²SCAN+rVV10 potentials and edges of a bulk crystal in our DFT code (2 atoms): 4 s on 16 vCPUs (AMD EPYC).", "HSE06 band edges of a bulk crystal in our DFT code (2 atoms): 5 s on 16 vCPUs (AMD EPYC).", "r²SCAN+rVV10 relaxation of a slab in our DFT code, 3 runs (30 to 58 atoms): 195 to 611 s each on 16 vCPUs (Intel Xeon).", "r²SCAN+rVV10 single point of a slab in our DFT code, 3 runs (30 to 58 atoms): 90 to 562 s each on 16 vCPUs (Intel Xeon).", "r²SCAN+rVV10 relaxation of a slab in our DFT code, 2 runs (28 to 58 atoms): 62 to 91 s each on 16 vCPUs (Intel Xeon).", "r²SCAN+rVV10 single point of a slab in our DFT code, 2 runs (28 to 58 atoms): 48 to 147 s each on 16 vCPUs (Intel Xeon)."]}